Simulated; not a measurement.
{"series": "Adsorption of OH on bare HfO₂", "what_changes": "its form and face", "about": "These values are gathered from the members' own records, and the series may have further members that aren't given here. A pair of members is compared in the methods that have both. The methods disagree on it if two put it in opposite orders, each by more than any stated margin, and it's otherwise too close to tell if one is within that margin. Signs are counted likewise. A percentage is null where the mean size is within the margin. Agreement between methods doesn't show that they're right.", "quantities": [{"quantity": "adsorption energy, in eV", "methods_and_checks": ["Plane-wave PAW DFT, with one adsorbate in a periodic slab's cell. A learned potential proposed the poses, r²SCAN+rVV10 relaxed the best, and the other functionals took its lowest structure, which they relaxed again on metals and left as it was elsewhere, so another form may be lower in them. Each value is for the lowest structure found in which the adsorbate stays whole, counted from the clean slab and the free adsorbate, and is negative for binding. A member that reacted in every start, or in effect in its lowest structure, is missing. Reactions weren't searched for and no barrier was calculated, so a member with no remark on a lower product may be only metastable too. Members can also differ in their cell, as each one's coverage shows, and unlike surfaces in their slab's thickness and in how fully they're ended."], "members": [{"member": "bare monoclinic HfO₂(-111)", "note": "0.8 per nm²; O bonded to the surface's Hf at 2.15 Å; its class is unchecked against measurements", "r²SCAN+rVV10": -2.02, "rev-vdW-DF2": -1.98, "RPBE-D3": -1.67, "HSE06-D3": -1.78, "ωB97M-V": -1.93}, {"member": "bare monoclinic HfO₂(001)", "note": "0.9 per nm²; O bonded to the surface's Hf at 2.12 Å, with 1 Hf–O bond of the slab opened; counted from a metastable form of the clean slab; its class is unchecked against measurements", "r²SCAN+rVV10": -2.79, "rev-vdW-DF2": -2.67, "RPBE-D3": -2.28, "HSE06-D3": -2.58, "ωB97M-V": -2.56}, {"member": "bare amorphous HfO₂", "note": "0.8 per nm²; O bonded to the surface's Hf at 1.92 Å; its class is unchecked against measurements", "r²SCAN+rVV10": -2.06, "rev-vdW-DF2": -2.16, "RPBE-D3": -1.83, "HSE06-D3": -1.81, "ωB97M-V": -1.71}], "agreement": {"margin": 0.05, "all methods": {"on_each_member's_sign": {"agree": 3, "disagree": 0}, "on_each_pair's_order": {"agree": 2, "disagree": 1}}, "rev-vdW-DF2 against r²SCAN+rVV10": {"on_each_member's_sign": {"agree": 3, "disagree": 0}, "on_each_pair's_order": {"agree": 2, "disagree": 0, "too_close_to_tell": 1}, "mean_difference": 0.02, "mean_absolute_difference_as_percent_of_the_mean_size": 3.8, "mean_absolute_difference_in_changes_between_members_as_percent_of_their_mean_size": 28.6}, "RPBE-D3 against r²SCAN+rVV10": {"on_each_member's_sign": {"agree": 3, "disagree": 0}, "on_each_pair's_order": {"agree": 2, "disagree": 0, "too_close_to_tell": 1}, "mean_difference": 0.363, "mean_absolute_difference_as_percent_of_the_mean_size": 15.9, "mean_absolute_difference_in_changes_between_members_as_percent_of_their_mean_size": 36.4}, "HSE06-D3 against r²SCAN+rVV10": {"on_each_member's_sign": {"agree": 3, "disagree": 0}, "on_each_pair's_order": {"agree": 2, "disagree": 0, "too_close_to_tell": 1}, "mean_difference": 0.233, "mean_absolute_difference_as_percent_of_the_mean_size": 10.2, "mean_absolute_difference_in_changes_between_members_as_percent_of_their_mean_size": 5.2}, "ωB97M-V against r²SCAN+rVV10": {"on_each_member's_sign": {"agree": 3, "disagree": 0}, "on_each_pair's_order": {"agree": 2, "disagree": 0, "too_close_to_tell": 1}, "mean_difference": 0.223, "mean_absolute_difference_as_percent_of_the_mean_size": 9.8, "mean_absolute_difference_in_changes_between_members_as_percent_of_their_mean_size": 33.8}}}]}